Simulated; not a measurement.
{"formula": "Sr2PdHfO6", "space_group": "P2_1/c", "property": "infrared spectrum", "method": {"name": "r²SCAN, from the harmonic vibrations at Γ and the Born charges", "program": "dft", "known_error": "In our tests of r²SCAN on 200 measured infrared and Raman lines of 41 crystals, half of the frequencies were within 1.6% and nine in ten within 7%, soft ones worst, but no intensity was compared with a measurement."}, "notes": ["By symmetry, the optical modes are 12Ag + 12Bg, seen in Raman spectra alone; and 17Au + 16Bu, seen in infrared spectra alone.", "Only a few kinds of bond are examined in naming a mode's motion, so it may also stretch others.", "The lines are at their harmonic, transverse frequencies. Stability away from Γ wasn't calculated. Intensities are areas, averaged over directions and for a mole of the formula as it's written. A relative one has the largest as 100, and is null where symmetry forbids the line. Brackets give the direction of the field that is absorbed. Only the main shares of the kinetic energy are given.", "The values leave out spin–orbit coupling.", "The remaining notes are on the crystal's structure and ground state.", "In our tests on compounds of Rh, Ir, Pd, Pt or Au with oxygen or a halogen, the gap in r²SCAN was typically 30 to 50% narrower than HSE06's, which may itself be too wide."], "caution": "Some of these results are doubtful; see the notes after them.", "structure": {"cell": {"a": 5.676, "b": 5.649, "c": 9.799, "beta": 125.29}, "sites": [["Sr", "4e", 0.2455, 0.0182, 0.749], ["Pd", "2a", 0, 0, 0], ["Hf", "2d", 0.5, 0, 0.5], ["O", "4e", 0.1927, 0.2285, 0.4714], ["O", "4e", 0.2412, 0.7218, 0.4706], ["O", "4e", 0.3019, 0.0061, 0.2463]], "relaxed_in": "r²SCAN", "starting_structure": "a guess, made by putting other elements into another crystal's structure, and relaxing or resizing it with learned potentials"}, "values": {"infrared_active_lines": 33, "strongest_line_cm-1": 570, "its_intensity_km_per_mol": 2421, "total_intensity_km_per_mol": 11996, "highest_polar_longitudinal_frequency_cm-1": 736, "lines": [{"frequency_cm-1": 77, "symmetry": "Ag", "relative_intensity": null, "raman_active": true, "kinetic_energy": "Sr 60%, O 40%"}, {"frequency_cm-1": 91, "symmetry": "Au (∥ b)", "relative_intensity": 0, "raman_active": false, "kinetic_energy": "Sr 54%, Hf 32%"}, {"frequency_cm-1": 92, "symmetry": "Bu (⊥ b)", "relative_intensity": 0, "raman_active": false, "kinetic_energy": "Sr 50%, Hf 43%"}, {"frequency_cm-1": 95, "symmetry": "Bg", "relative_intensity": null, "raman_active": true, "kinetic_energy": "O 83%, Sr 17%"}, {"frequency_cm-1": 104, "symmetry": "Bg", "relative_intensity": null, "raman_active": true, "kinetic_energy": "O 88%"}, {"frequency_cm-1": 105, "symmetry": "Au (∥ b)", "relative_intensity": 0, "raman_active": false, "kinetic_energy": "Sr 78%, Hf 20%"}, {"frequency_cm-1": 110, "symmetry": "Ag", "relative_intensity": null, "raman_active": true, "kinetic_energy": "Sr 53%, O 47%"}, {"frequency_cm-1": 114, "symmetry": "Bg", "relative_intensity": null, "raman_active": true, "kinetic_energy": "Sr 92%"}, {"frequency_cm-1": 131, "symmetry": "Au (∥ b)", "relative_intensity": 8, "raman_active": false, "kinetic_energy": "Sr 58%, Hf 17%"}, {"frequency_cm-1": 134, "symmetry": "Bu (⊥ b)", "relative_intensity": 4, "raman_active": false, "kinetic_energy": "Sr 44%, Pd 24%, O 19%"}, {"frequency_cm-1": 138, "symmetry": "Ag", "relative_intensity": null, "raman_active": true, "kinetic_energy": "Sr 98%"}, {"frequency_cm-1": 142, "symmetry": "Bu (⊥ b)", "relative_intensity": 5, "raman_active": false, "kinetic_energy": "Sr 59%, Hf 21%"}, {"frequency_cm-1": 144, "symmetry": "Bg", "relative_intensity": null, "raman_active": true, "kinetic_energy": "Sr 86%"}, {"frequency_cm-1": 151, "symmetry": "Au (∥ b)", "relative_intensity": 0, "raman_active": false, "kinetic_energy": "Sr 43%, Pd 26%, Hf 18%"}, {"frequency_cm-1": 152, "symmetry": "Bu (⊥ b)", "relative_intensity": 4, "raman_active": false, "kinetic_energy": "Sr 63%, Hf 16%"}, {"frequency_cm-1": 152, "symmetry": "Au (∥ b)", "relative_intensity": 0, "raman_active": false, "kinetic_energy": "Hf 76%"}, {"frequency_cm-1": 163, "symmetry": "Ag", "relative_intensity": null, "raman_active": true, "kinetic_energy": "Sr 79%, O 21%"}, {"frequency_cm-1": 173, "symmetry": "Bg", "relative_intensity": null, "raman_active": true, "kinetic_energy": "Sr 80%, O 20%"}, {"frequency_cm-1": 209, "symmetry": "Ag", "relative_intensity": null, "raman_active": true, "kinetic_energy": "O 92%"}, {"frequency_cm-1": 215, "symmetry": "Bu (⊥ b)", "relative_intensity": 1, "raman_active": false, "kinetic_energy": "O 37%, Hf 31%, Pd 21%"}, {"frequency_cm-1": 215, "symmetry": "Au (∥ b)", "relative_intensity": 12, "raman_active": false, "kinetic_energy": "Pd 43%, O 29%, Hf 27%"}, {"frequency_cm-1": 220, "symmetry": "Bu (⊥ b)", "relative_intensity": 34, "raman_active": false, "kinetic_energy": "Hf 52%, O 28%, Pd 20%"}, {"frequency_cm-1": 222, "symmetry": "Au (∥ b)", "relative_intensity": 18, "raman_active": false, "kinetic_energy": "Hf 37%, Pd 35%, O 28%"}, {"frequency_cm-1": 222, "symmetry": "Bu (⊥ b)", "relative_intensity": 34, "raman_active": false, "kinetic_energy": "Hf 48%, O 29%, Pd 21%"}, {"frequency_cm-1": 236, "symmetry": "Au (∥ b)", "relative_intensity": 0, "raman_active": false, "kinetic_energy": "O 30%, Hf 28%, Pd 23%"}, {"frequency_cm-1": 245, "symmetry": "Ag", "relative_intensity": null, "raman_active": true, "kinetic_energy": "O 100%"}, {"frequency_cm-1": 273, "symmetry": "Au (∥ b)", "relative_intensity": 0, "raman_active": false, "kinetic_energy": "O 91%"}, {"frequency_cm-1": 275, "symmetry": "Ag", "relative_intensity": null, "raman_active": true, "kinetic_energy": "O 99%"}, {"frequency_cm-1": 278, "symmetry": "Au (∥ b)", "relative_intensity": 0, "raman_active": false, "kinetic_energy": "O 92%"}, {"frequency_cm-1": 293, "symmetry": "Bu (⊥ b)", "relative_intensity": 0, "raman_active": false, "kinetic_energy": "O 91%"}, {"frequency_cm-1": 293, "symmetry": "Bg", "relative_intensity": null, "raman_active": true, "kinetic_energy": "O 95%"}, {"frequency_cm-1": 295, "symmetry": "Bu (⊥ b)", "relative_intensity": 0, "raman_active": false, "kinetic_energy": "O 91%"}, {"frequency_cm-1": 313, "symmetry": "Bg", "relative_intensity": null, "raman_active": true, "kinetic_energy": "O 95%"}, {"frequency_cm-1": 322, "symmetry": "Au (∥ b)", "relative_intensity": 2, "raman_active": false, "kinetic_energy": "O 93%"}, {"frequency_cm-1": 340, "symmetry": "Bu (⊥ b)", "relative_intensity": 0, "raman_active": false, "kinetic_energy": "O 96%"}, {"frequency_cm-1": 350, "symmetry": "Bu (⊥ b)", "relative_intensity": 4, "raman_active": false, "kinetic_energy": "O 56%, Pd 40%"}, {"frequency_cm-1": 352, "symmetry": "Au (∥ b)", "relative_intensity": 12, "raman_active": false, "kinetic_energy": "O 57%, Pd 42%"}, {"frequency_cm-1": 362, "symmetry": "Bg", "relative_intensity": null, "raman_active": true, "kinetic_energy": "O 99%"}, {"frequency_cm-1": 366, "symmetry": "Bu (⊥ b)", "relative_intensity": 14, "raman_active": false, "kinetic_energy": "O 64%, Pd 35%"}, {"frequency_cm-1": 371, "symmetry": "Bu (⊥ b)", "relative_intensity": 25, "raman_active": false, "kinetic_energy": "O 62%, Pd 36%"}, {"frequency_cm-1": 375, "symmetry": "Ag", "relative_intensity": null, "raman_active": true, "kinetic_energy": "O 100%"}, {"frequency_cm-1": 378, "symmetry": "Au (∥ b)", "relative_intensity": 0, "raman_active": false, "kinetic_energy": "O 72%, Pd 25%"}, {"frequency_cm-1": 381, "symmetry": "Ag", "relative_intensity": null, "raman_active": true, "kinetic_energy": "O 100%"}, {"frequency_cm-1": 407, "symmetry": "Au (∥ b)", "relative_intensity": 1, "raman_active": false, "kinetic_energy": "O 82%"}, {"frequency_cm-1": 411, "symmetry": "Bg", "relative_intensity": null, "raman_active": true, "kinetic_energy": "O 100%"}, {"frequency_cm-1": 569, "symmetry": "Bu (⊥ b)", "relative_intensity": 10, "raman_active": false, "kinetic_energy": "O 89%", "motion": "stretches Pd–O and Hf–O"}, {"frequency_cm-1": 570, "symmetry": "Au (∥ b)", "relative_intensity": 100, "raman_active": false, "kinetic_energy": "O 90%", "motion": "stretches Pd–O and Hf–O"}, {"frequency_cm-1": 574, "symmetry": "Bu (⊥ b)", "relative_intensity": 95, "raman_active": false, "kinetic_energy": "O 91%", "motion": "stretches Pd–O and Hf–O"}, {"frequency_cm-1": 576, "symmetry": "Au (∥ b)", "relative_intensity": 6, "raman_active": false, "kinetic_energy": "O 88%", "motion": "stretches Pd–O and Hf–O"}, {"frequency_cm-1": 580, "symmetry": "Au (∥ b)", "relative_intensity": 2, "raman_active": false, "kinetic_energy": "O 90%", "motion": "stretches Pd–O and Hf–O"}, {"frequency_cm-1": 581, "symmetry": "Bu (⊥ b)", "relative_intensity": 99, "raman_active": false, "kinetic_energy": "O 92%", "motion": "stretches Pd–O and Hf–O"}, {"frequency_cm-1": 681, "symmetry": "Ag", "relative_intensity": null, "raman_active": true, "kinetic_energy": "O 100%", "motion": "stretches Hf–O and Pd–O"}, {"frequency_cm-1": 681, "symmetry": "Bg", "relative_intensity": null, "raman_active": true, "kinetic_energy": "O 100%", "motion": "stretches Hf–O and Pd–O"}, {"frequency_cm-1": 682, "symmetry": "Ag", "relative_intensity": null, "raman_active": true, "kinetic_energy": "O 100%", "motion": "stretches Hf–O and Pd–O"}, {"frequency_cm-1": 729, "symmetry": "Bg", "relative_intensity": null, "raman_active": true, "kinetic_energy": "O 100%", "motion": "stretches Hf–O and Pd–O"}, {"frequency_cm-1": 779, "symmetry": "Bg", "relative_intensity": null, "raman_active": true, "kinetic_energy": "O 100%", "motion": "stretches Hf–O and Pd–O"}, {"frequency_cm-1": 784, "symmetry": "Ag", "relative_intensity": null, "raman_active": true, "kinetic_energy": "O 100%", "motion": "stretches Hf–O and Pd–O"}]}, "ground_state": {"method": "r²SCAN", "program": "dft", "energy_above_hull_meV_per_atom": 0, "magnetic_order": "none"}, "notes_on_the_results": {"notes": ["The second strongest line, at 581 cm⁻¹, is 99% as strong as the strongest, so a small error could make them change places.", "The Born charges, as means over directions and each element's atoms, are 2.52 for Sr, 3.66 for Pd, 7.10 for Hf and −2.63 for O. A line's dipole needn't follow from the mean Born charges, since their principal values run from −4.88 to −1.45 for O."]}, "run_times": {"this_property": ["r²SCAN DFPT Γ-point phonons, permittivity and Born charges with their ground state (20 atoms, 75 k-points, further k-points of its own for the field's response): 4.7 min on 16 vCPUs (Intel Xeon)."]}}